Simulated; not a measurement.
{"series": "Adsorption of CH4 on rutile SnO₂(110)", "what_changes": "how the surface is ended", "about": "These values are gathered from the members' own records, and the series may have further members that aren't given here. A pair of members is compared in the methods that have both. The methods disagree on it if two put it in opposite orders, each by more than any stated margin, and it's otherwise too close to tell if one is within that margin. Signs are counted likewise. A percentage is null where the mean size is within the margin. Agreement between methods doesn't show that they're right.", "quantities": [{"quantity": "adsorption energy, in eV", "methods_and_checks": ["Plane-wave PAW DFT, with one adsorbate in a periodic slab's cell. A learned potential proposed the poses, r²SCAN+rVV10 relaxed the best, and the other functionals took its lowest structure, which they relaxed again on metals and left as it was elsewhere, so another form may be lower in them. Each value is for the lowest structure found in which the adsorbate stays whole, counted from the clean slab and the free adsorbate, and is negative for binding. A member that reacted in every start, or in effect in its lowest structure, is missing. Reactions weren't searched for and no barrier was calculated, so a member with no remark on a lower product may be only metastable too. Members can also differ in their cell, as each one's coverage shows, and unlike surfaces in their slab's thickness and in how fully they're ended."], "members": [{"member": "bare rutile SnO₂(110)", "note": "0.8 per nm²; no bond to the surface", "r²SCAN+rVV10": -0.41, "rev-vdW-DF2": -0.29, "RPBE-D3": -0.25, "HSE06-D3": -0.41, "ωB97M-V": -0.44}, {"member": "fluorinated rutile SnO₂(110), with 4.7 terminal F and 4.7 bridging F per nm²", "note": "0.8 per nm²; no bond to the surface; its class is unchecked against measurements", "r²SCAN+rVV10": -0.17, "rev-vdW-DF2": -0.13, "RPBE-D3": -0.14, "HSE06-D3": -0.17, "ωB97M-V": -0.17}, {"member": "hydroxylated rutile SnO₂(110), with 4.7 terminal OH and 4.7 bridging OH per nm²", "note": "0.8 per nm²; no bond to the surface; its class is unchecked against measurements", "r²SCAN+rVV10": -0.17, "rev-vdW-DF2": -0.14, "RPBE-D3": -0.16, "HSE06-D3": -0.18, "ωB97M-V": -0.17}], "agreement": {"margin": 0.05, "all methods": {"on_each_member's_sign": {"agree": 3, "disagree": 0}, "on_each_pair's_order": {"agree": 2, "disagree": 0, "too_close_to_tell": 1}}, "rev-vdW-DF2 against r²SCAN+rVV10": {"on_each_member's_sign": {"agree": 3, "disagree": 0}, "on_each_pair's_order": {"agree": 2, "disagree": 0, "too_close_to_tell": 1}, "mean_difference": 0.0633, "mean_absolute_difference_as_percent_of_the_mean_size": 25.3, "mean_absolute_difference_in_changes_between_members_as_percent_of_their_mean_size": 37.5}, "RPBE-D3 against r²SCAN+rVV10": {"on_each_member's_sign": {"agree": 3, "disagree": 0}, "on_each_pair's_order": {"agree": 2, "disagree": 0, "too_close_to_tell": 1}, "mean_difference": 0.0667, "mean_absolute_difference_as_percent_of_the_mean_size": 26.7, "mean_absolute_difference_in_changes_between_members_as_percent_of_their_mean_size": 62.5}, "HSE06-D3 against r²SCAN+rVV10": {"on_each_member's_sign": {"agree": 3, "disagree": 0}, "on_each_pair's_order": {"agree": 2, "disagree": 0, "too_close_to_tell": 1}, "mean_difference": -0.00333, "mean_absolute_difference_as_percent_of_the_mean_size": 1.3, "mean_absolute_difference_in_changes_between_members_as_percent_of_their_mean_size": 4.2}, "ωB97M-V against r²SCAN+rVV10": {"on_each_member's_sign": {"agree": 3, "disagree": 0}, "on_each_pair's_order": {"agree": 2, "disagree": 0, "too_close_to_tell": 1}, "mean_difference": -0.01, "mean_absolute_difference_as_percent_of_the_mean_size": 4.0, "mean_absolute_difference_in_changes_between_members_as_percent_of_their_mean_size": 12.5}}}]}